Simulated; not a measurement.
{"formula": "Y3As2", "space_group": "Pnma", "property": "magnetic ground state among collinear orders", "method": {"name": "r²SCAN+rVV10", "program": "dft", "known_error": "On metals with no moment on V to Ni or in an f shell in our tests, it told rightly whether a magnet has a net moment or is an antiferromagnet in 4 of 7, gave moments to 7 of 18 that have no magnetic order, and made weak magnets' moments several times too large. Its competing phases and elements may have used any of our builds. Put on one zero, their energies agreed within 0.13 meV per atom in nine of ten, but about one magnetic run in fifty ended in another state."}, "notes": ["The moments are spins alone, and a site's is that within a sphere whose radius is about 0.4 of its atom's shortest bond.", "A label such as Y1 counts that element's sites, in the structure's order.", "r²SCAN+rVV10 can give a metal moments that are too large, or that the real one lacks, and can choose the wrong order."], "caution": "Some of these results are doubtful; see the notes after them.", "structure": {"cell": {"a": 11.136, "b": 4.047, "c": 11.05}, "sites": [["Y", "4c", 0.0456, 0.25, 0.1326], ["Y", "4c", 0.2212, 0.25, 0.8025], ["Y", "4c", 0.3751, 0.25, 0.0634], ["As", "4c", 0.3119, 0.25, 0.4998], ["As", "4c", 0.4856, 0.25, 0.8214]], "relaxed_in": "r²SCAN+rVV10", "starting_structure": "a guess, made by putting other elements into another crystal's structure, and relaxing or resizing it with learned potentials"}, "values": {"magnetic_order": "antiferromagnetic", "kind_of_order_is_decided_in_this_method": true, "net_moment_μB_per_formula_unit": 0.0, "site_moments_μB": {"Y1": [0.18, -0.18], "Y2": [0.03, -0.03], "Y3": [0.12, -0.12]}, "list_of_orders": [{"order": "the ground state's order (spins opposed in all of the Y1–Y1 pairs at 6.13 Å)", "energy_meV_per_magnetic_atom": -3.3}, {"order": "spins opposed in half of the Y1–Y1 pairs at 6.13 Å", "energy_meV_per_magnetic_atom": -1.1}, {"order": "parallel spins", "energy_meV_per_magnetic_atom": 0}, {"order": "parallel spins (0.2 μB on only 1/4 of the Y)", "energy_meV_per_magnetic_atom": 3.5}]}, "ground_state": {"method": "r²SCAN+rVV10", "program": "dft", "energy_above_hull_meV_per_atom": 52}, "notes_on_the_results": {"notes": ["By their coarse meshes of k-points, the list's energies can be several meV off.", "Spins are parallel out to 3.75 Å, and opposed in all of the Y1–Y3 pairs at 3.86 Å and in none of the Y1–Y1 pairs at 4.05 Å.", "This is the lowest state found from 11 collinear starts. The list's distances and energies, per magnetic atom, are from rougher runs with fewer k-points, on the structure relaxed from parallel spins. With the two compared states relaxed and with the full k-points, this state lies 4.3 meV per magnetic atom below parallel spins. The list leaves out further states, from +5.8 up. The atoms that count as magnetic here are 2/3 of the Y."]}}